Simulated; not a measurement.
{"material": "amorphous Sr₅₀Si₃₈Ta₁₂ oxide", "family": "silicate, aluminate and oxynitride glasses", "design": {"Al": 0, "Mg": 0, "Sr": 50, "La": 0, "Y": 0, "Sc": 0, "Ta": 12, "Ti": 0, "nitrogen": 0}, "nominal_atomic_percent": {"Sr": 19.53, "Si": 14.84, "Ta": 4.69, "O": 60.94}, "method": "One small cell of this glass, which a learned potential quenched from the melt. r²SCAN in the DFT code relaxed the atoms without spin, in a cell whose volume the potential had set, and HSE06 was run on the result. A gap lies between a cell's highest filled and lowest empty levels at Γ, so tail and defect states count. The formation energy is from the elements' crystals and O₂ and N₂ molecules, with no correction. The quench is many orders of magnitude faster than any real melt's, and the glass has no hydrogen or pores, so a deposited film may be denser or lighter. This composition may crystallise or unmix when it is really melted.", "check_against_measurements": "None of these values has been checked against measurements.", "atoms_in_the_cell": {"O": 50, "Si": 12, "Sr": 16, "Ta": 4}, "shows_crystalline_order": false, "formation_energy_ev_per_atom": -3.168, "r2scan_gap_ev": 4.331, "hse06_gap_ev": 5.47, "relaxation": {"converged": true, "steps": 10, "energy_change_ev": -0.215, "largest_force_left_ev_per_angstrom": 0.039}, "structure_from_the_learned_potential": {"cubic_cell_side_angstrom": 10.791, "positions_angstrom": {"O": [[8.412, 4.114, 5.228], [9.11, 6.064, 3.529], [5.91, 8.306, 6.484], [7.533, 9.689, 8.174], [9.269, 1.21, 3.161], [9.559, 9.713, 9.764], [6.018, 5.297, 4.784], [4.844, 4.88, 2.518], [3.737, 0.331, 1.052], [4.896, 9.317, 8.716], [2.332, 5.356, 10.112], [0.252, 5.472, 8.264], [8.054, 9.77, 1.299], [1.399, 0.466, 2.307], [2.054, 4.616, 2.044], [4.971, 5.931, 10.751], [3.861, 6.828, 4.105], [2.799, 10.241, 6.526], [6.954, 5.231, 7.194], [8.897, 3.218, 9.062], [2.395, 4.053, 7.8], [7.632, 3.147, 2.113], [1.3, 7.551, 3.663], [2.771, 7.677, 7.683], [9.804, 2.276, 0.726], [0.128, 4.723, 5.167], [9.444, 7.961, 7.182], [0.613, 3.326, 9.729], [0.785, 10.316, 8.085], [10.042, 3.654, 3.013], [3.014, 7.025, 1.592], [6.277, 10.701, 3.165], [9.524, 4.9, 0.204], [10.428, 8.643, 1.137], [3.601, 4.153, 4.819], [3.205, 9.249, 2.873], [8.226, 9.274, 4.006], [5.921, 1.142, 10.516], [6.326, 8.101, 2.491], [2.447, 9.05, 10.161], [5.771, 0.145, 6.714], [9.164, 0.685, 7.106], [3.855, 3.143, 0.544], [3.004, 0.696, 9.063], [3.605, 1.005, 3.673], [8.268, 7.485, 10.719], [1.237, 1.496, 6.05], [6.321, 2.823, 6.017], [0.165, 9.746, 5.776], [4.832, 2.849, 8.702]], "Si": [[2.782, 7.616, 3.082], [4.494, 5.245, 4.082], [1.431, 4.601, 8.966], [9.848, 3.464, 10.352], [2.958, 0.121, 2.47], [9.612, 4.703, 4.223], [7.226, 9.444, 2.716], [9.038, 8.836, 0.324], [6.865, 4.315, 5.868], [6.051, 9.534, 7.521], [1.223, 10.738, 6.494], [9.091, 2.499, 2.238]], "Sr": [[8.732, 6.02, 8.829], [0.236, 6.284, 1.626], [7.131, 1.709, 8.416], [3.797, 2.229, 6.526], [10.525, 9.769, 3.339], [1.646, 2.909, 3.727], [7.224, 5.783, 1.616], [7.728, 7.305, 5.299], [5.514, 2.046, 2.237], [4.664, 9.655, 4.816], [10.497, 3.09, 7.065], [0.855, 0.108, 10.675], [0.926, 6.897, 6.178], [4.704, 8.611, 0.54], [7.738, 0.881, 5.012], [4.451, 5.55, 8.315]], "Ta": [[9.527, 9.744, 7.797], [3.496, 5.082, 0.924], [2.952, 9.365, 8.441], [4.241, 1.734, 10.085]]}}, "structure_relaxed_by_dft": {"cubic_cell_side_angstrom": 10.791, "positions_angstrom": {"O": [[8.377, 4.078, 5.184], [9.098, 6.044, 3.509], [5.939, 8.323, 6.453], [7.544, 9.653, 8.187], [9.204, 1.195, 3.139], [9.55, 9.736, 9.769], [6.005, 5.3, 4.77], [4.794, 4.906, 2.52], [3.669, 0.398, 1.045], [4.953, 9.226, 8.733], [2.393, 5.344, 10.078], [0.275, 5.485, 8.283], [8.013, 9.753, 1.292], [1.389, 0.467, 2.364], [2.023, 4.672, 2.018], [4.991, 5.996, 10.759], [3.86, 6.866, 4.1], [2.728, 10.165, 6.515], [6.976, 5.198, 7.173], [8.935, 3.217, 9.058], [2.378, 3.99, 7.819], [7.618, 3.177, 2.107], [1.31, 7.587, 3.66], [2.839, 7.634, 7.659], [9.788, 2.281, 0.732], [0.086, 4.74, 5.191], [9.413, 7.97, 7.173], [0.637, 3.339, 9.761], [0.751, 10.369, 8.137], [10.046, 3.63, 3.03], [3.044, 7.04, 1.586], [6.245, 10.662, 3.139], [9.53, 4.902, 0.205], [10.443, 8.745, 1.157], [3.56, 4.216, 4.839], [3.227, 9.265, 2.868], [8.223, 9.28, 4.003], [5.883, 1.093, 10.466], [6.365, 8.051, 2.516], [2.475, 9.014, 10.099], [5.735, 0.134, 6.772], [9.087, 0.663, 7.072], [3.907, 3.2, 0.53], [3.15, 0.654, 8.984], [3.617, 1.012, 3.683], [8.353, 7.472, 10.761], [1.23, 1.477, 6.05], [6.269, 2.813, 5.974], [0.082, 9.75, 5.865], [4.89, 2.878, 8.691]], "Si": [[2.787, 7.64, 3.066], [4.475, 5.281, 4.087], [1.441, 4.596, 8.977], [9.864, 3.465, 10.363], [2.954, 0.142, 2.485], [9.595, 4.688, 4.216], [7.219, 9.419, 2.718], [9.045, 8.869, 0.341], [6.846, 4.297, 5.841], [6.08, 9.514, 7.517], [1.185, 10.733, 6.537], [9.075, 2.505, 2.234]], "Sr": [[8.748, 6.038, 8.836], [0.196, 6.329, 1.616], [7.135, 1.72, 8.434], [3.775, 2.198, 6.567], [10.52, 9.807, 3.39], [1.662, 2.944, 3.69], [7.2, 5.757, 1.589], [7.707, 7.295, 5.251], [5.531, 2.002, 2.217], [4.642, 9.64, 4.843], [10.517, 3.074, 7.077], [0.908, 0.029, 10.722], [0.941, 6.895, 6.201], [4.757, 8.626, 0.55], [7.7, 0.883, 4.99], [4.45, 5.548, 8.345]], "Ta": [[9.518, 9.747, 7.795], [3.501, 5.101, 0.935], [3.036, 9.318, 8.407], [4.254, 1.771, 10.046]]}}, "run_times": ["a learned potential's quench at 7 K/ps in LAMMPS, 4 melts to a run, 4 runs (399 to 403 atoms): 3,235 to 4,388 s each on 4 vCPUs (AMD EPYC).", "a learned potential's quench of 6 small cells in LAMMPS (82 atoms): 163 s on 4 vCPUs (AMD EPYC).", "r²SCAN relaxation, 6 runs (82 atoms): 49 to 157 s each on 16 vCPUs (AMD EPYC, Intel Xeon).", "r²SCAN single point, 6 runs (82 atoms): 6 to 30 s each on 16 vCPUs (AMD EPYC, Intel Xeon).", "HSE06 single point, 6 runs (82 atoms): 15 to 59 s each on 16 vCPUs (AMD EPYC, Intel Xeon)."]}